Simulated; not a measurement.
{"material": "I4/m Ti₅Se₄(100) on Fm-3m PbS(110)", "family": "metals on semiconductors and insulators", "design": {"substrate": "PbS", "film": "Ti5Se4", "fit": 1}, "method": "One abrupt interface between two stoichiometric slabs in vacuum, at 0 K, with the film strained to the substrate. Indices are on the axes of each space group's standard setting. Each crystal was relaxed beforehand in r²SCAN+rVV10 in VASP. The learned potential PET-MAD ranked its faces and endings, and with D3 chose the arrangement, and but for magnetic metals and some other magnets set the film's thinning and inner displacements and each slab's far face, which DFT holds as they are. r²SCAN+rVV10 in our DFT code (PAW, 480 eV, dipole correction) relaxed up to 6 Å on each side of the interface, and the same atoms of each slab alone, for up to three pairs of endings. The values are those of the pair with the highest work of separation less the cost of its two cuts, which is the potential's less what the bare slabs gain in DFT. Band edges are those of the unstrained bulk crystals in HSE06, plus any spin–orbit shift, lined up by the atoms' potentials in each slab's middle, and followed to the interface along any field there. The spin–orbit shifts of PbS are HSE06's own, on that build. They're how far the whole zone's edges move, against the mean potential, when the coupling is turned on.", "check_against_measurements": {"summary": "The barriers were compared with published measurements on 249 pairs, whatever face was measured and with a pair's two barriers related by its measured gap, and were 0.45 eV off for electrons and 0.53 for holes (root mean square), with the largest misses on wide gaps. Their differences between two substrates under one metal beat predicting none, though for electrons only narrowly without the gaps of over 5 eV, but those between two metals on one substrate didn't: they were 0.44 eV off against 0.38, though 70% of those measured at 0.2 eV or more had the right sign. The works were compared with those of 62 pairs, mostly from liquid drops on ceramics or glass and then raised by 28% (the median by which the solid metals' calculated surface energies exceed their liquids' measured surface tensions), and were 0.76 J/m² too high on average, most of all on nitrides, SiC and diamond, and their differences were worse than predicting none (1.04 against 0.54 J/m²). The dipole is unchecked. Where two metals' barriers were calculated to differ by 0.65 eV or more, the measured difference was typically a third of that, so a ranking of metals is the calculation's, and may not hold in real contacts. The 25 electron barriers that were calculated at 0.6 eV or less, with 1.5 eV or more for holes, were 0.5 eV too low on average. About a fifth of the library was added after this comparison: most of its magnets, ordered alloys and semimetals, every crystal of over 24 atoms, and those with Pr, Nd or a noble gas. Eleven electron barriers with those metals, seven of them Cr's, were then 0.77 eV off, or 0.43 without Cr on BN, which was 2.2 eV too low. Three more were stopped unfinished.", "properties": {"electron barrier": {"bar": "missed, with an error in a change of substrate of 0.63 eV, against a bar of 0.40 and 1.31 for predicting no change", "least_change_taken_as_resolved": "0.65 eV"}, "hole barrier": {"bar": "missed, with an error in a change of substrate of 0.80 eV, against a bar of 0.40 and 1.71 for predicting no change", "least_change_taken_as_resolved": "0.8 eV"}}, "failed": {"a barrier's change between two metals on one substrate": "an error of 0.44 eV, against a bar of 0.40 and 0.38 for predicting no change", "work of separation": "an error in a change of 1.04 J/m², against a bar of 0.45 and 0.54 for predicting no change"}}, "known_limit": "Against measurements of liquid metals on crystals with a gap, this method's works of separation did worse than predicting no change. They are those of ideal, clean faces, and can be many times the measured ones, above all on diamond, SiC and nitrides. Our DFT code often warns that a k-mesh, which is shifted off Γ, lacks the crystal's symmetry. For 107 bulk crystals with that warning, the HSE06 gaps were within 0.1 eV of VASP's. Its effect on the slabs is untested.", "warnings": ["Nothing tests how far the two crystals would react in time, or whether this interface could be grown. Other faces, endings or oxygen contents can give very different values."], "caution": "Some of these results are doubtful; see the notes after them.", "substrate": {"formula": "PbS", "space_group": "Fm-3m", "lattice_lengths_A": [5.944, 5.944, 5.944], "face": "(110)", "cells_in_the_ending": 1, "outer_planes_before_relaxing": "PbS, PbS at 2.1 Å", "on_the_relaxed_bare_face": "each element's outermost atom lies at a depth of 0.0 Å for Pb and 0.1 Å for S", "hse06_gap_eV": 0.3, "r2scan_rvv10_gap_without_spin_orbit_coupling_eV": 0.59, "spin_orbit_coupling_included": true, "bare_ionisation_energy_eV": 4.55, "bare_electron_affinity_eV": 4.25}, "film": {"formula": "Ti5Se4", "space_group": "I4/m", "lattice_lengths_A": [9.658, 9.658, 3.485], "face": "(100)", "cells_in_the_ending": 1, "outer_planes_before_relaxing": "Se, Ti at 0.8 Å, Ti at 1.4 Å, Se at 2.1 Å", "on_the_relaxed_bare_face": "each element's outermost atom lies at a depth of 0.0 Å for Se and 0.9 Å for Ti", "note": "The lattice lengths are the unstrained crystal's, and the bare levels the strained film's.", "bare_work_function_eV": 3.45}, "fit": "3 cells of Ti₅Se₄(100) on 4 of PbS(110), with [001] along [1-1-1], in 99.9 Å² and 169 atoms; the film is strained by +0.5% and −1.5% in the plane and +0.3% along its normal", "values": {"electron_barrier_eV": null, "hole_barrier_eV": null, "work_of_separation_J_per_m2": 0.53, "shortest_distance_across_A": 2.35, "interface_dipole_eV": null}, "standard_errors": {"electron_barrier_eV": null, "hole_barrier_eV": null, "interface_dipole_eV": null}, "definitions": {"electron_barrier_eV": "The substrate's conduction edge less the Fermi level.", "hole_barrier_eV": "The Fermi level less the substrate's valence edge.", "work_of_separation_J_per_m2": "The energy to part the interface into two relaxed slabs, with the film still strained.", "shortest_distance_across_A": "The shortest distance between an atom of the substrate and one of the film.", "interface_dipole_eV": "How far joining raises the film's levels against the substrate's, from where a common vacuum level puts them.", "standard_errors": "Rough allowances for tied endings, a field in a slab, charge in r²SCAN's bands or a semimetal's gap on the k-mesh. They aren't statistical, and leave out the method's own error."}, "search": ["the learned potential PET-MAD, with D3's dispersion, relaxed 32 placings, and has a work of separation of 0.55 J/m² for this one", "PbS ends, before relaxing and in one cell of its face, in PbS, PbS at 2.1 Å", "Ti₅Se₄ ends, before relaxing and in one cell of its face, in Se, Ti at 0.8 Å, Ti at 1.4 Å, Se at 2.1 Å"], "other_endings": [], "bonding": "shortest distance across 2.35 Å (Ti–S, the film's atom first); contacts within 1.17 times their covalent radii and 0.7 Å of both atoms' shortest: Ti–S 2.0 per nm² at 2.35–2.46 Å, Ti–Pb 2.0 per nm² at 2.92–3.55 Å, Se–Pb 1.0 per nm² at 2.93 Å", "structure": {"cell_A": [[8.407, 5.944, 0.0], [-8.407, 5.944, 0.0], [0.0, 0.0, 51.2]], "symbols": "Pb S Pb S Pb S Pb S Pb S Pb S Pb S Pb S Pb S Pb S Pb S Pb S Pb S Pb S Pb S Pb S Pb S Pb S Pb S Pb S Pb S Pb S Pb S Pb S Pb S Pb S Pb S Pb S Pb S Pb S Pb S Pb S Pb S Pb S Pb S Pb S Pb S Pb S Pb S Pb S Pb S Pb S Pb S Pb S Se Ti Ti Se Ti Se Ti Ti Se Se Ti Ti Se Ti Se Ti Ti Se Se Ti Ti Se Ti Se Ti Ti Se Se Ti Ti Se Ti Se Ti Ti Se Se Ti Ti Se Ti Se Ti Ti Se Se Ti Ti Se Ti Se Ti Ti Se Se Ti Ti Se Ti Se Ti Ti Se Se Ti Ti Se Ti Se Ti Ti Se Se Ti Ti Se Ti Se Ti Ti Se", "substrate_atoms": 88, "positions_from_the_learned_potential_A": [[-4.2, 6.17, 6.68], [-4.21, 8.83, 6.75], [-2.1, 8.96, 8.6], [-2.1, 5.98, 8.53], [-4.2, 6.03, 10.9], [-4.2, 8.81, 10.93], [-2.1, 8.92, 12.92], [-2.1, 5.94, 12.92], [-4.2, 5.94, 15.02], [4.2, 2.97, 15.02], [-2.1, 8.92, 17.12], [-2.1, 5.94, 17.12], [-4.2, 5.94, 19.23], [4.2, 2.97, 19.23], [-2.1, 8.92, 21.33], [-2.1, 5.94, 21.33], [-4.17, 5.93, 23.37], [4.03, 2.93, 23.52], [-2.06, 8.95, 25.6], [-2.2, 6.16, 25.35], [-3.77, 5.91, 27.59], [-4.03, 8.63, 27.53], [0.0, 0.22, 6.68], [-0.0, 2.88, 6.75], [2.1, 3.02, 8.6], [-6.3, 5.98, 8.53], [-0.0, 0.08, 10.9], [0.0, 2.87, 10.93], [2.1, 2.97, 12.92], [-6.3, 5.94, 12.92], [0.0, 0.0, 15.02], [0.0, 2.97, 15.02], [2.1, 2.97, 17.12], [-6.3, 5.94, 17.12], [0.0, 0.0, 19.23], [0.0, 2.97, 19.23], [2.1, 2.97, 21.33], [-6.3, 5.94, 21.33], [-8.31, 5.98, 23.48], [-0.05, 2.99, 23.47], [2.3, 2.83, 25.69], [-6.12, 5.81, 25.56], [-7.72, 5.55, 27.8], [-1.23, 4.81, 28.23], [0.0, 6.17, 6.68], [-0.0, 8.83, 6.75], [2.1, 8.96, 8.6], [2.1, 5.98, 8.53], [-0.0, 6.03, 10.9], [0.0, 8.81, 10.93], [2.1, 8.92, 12.92], [2.1, 5.94, 12.92], [0.0, 5.94, 15.02], [0.0, 8.92, 15.02], [2.1, 8.92, 17.12], [2.1, 5.94, 17.12], [0.0, 5.94, 19.23], [0.0, 8.92, 19.23], [2.1, 8.92, 21.33], [2.1, 5.94, 21.33], [-0.04, 5.93, 23.43], [0.12, 8.93, 23.42], [2.11, 8.82, 25.49], [1.82, 5.86, 25.63], [0.85, 6.45, 28.11], [-0.05, 8.91, 27.57], [4.2, 6.17, 6.68], [4.2, 8.83, 6.75], [-2.1, 3.02, 8.6], [6.31, 5.98, 8.53], [4.2, 6.03, 10.9], [4.21, 8.81, 10.93], [-2.1, 2.97, 12.92], [6.3, 5.94, 12.92], [4.2, 5.94, 15.02], [-4.2, 2.97, 15.02], [-2.1, 2.97, 17.12], [6.3, 5.94, 17.12], [4.2, 5.94, 19.23], [-4.2, 2.97, 19.23], [-2.1, 2.97, 21.33], [6.3, 5.94, 21.33], [4.18, 5.95, 23.23], [4.36, 8.8, 23.59], [-1.93, 3.14, 25.67], [7.13, 6.28, 26.11], [4.47, 6.0, 26.9], [4.14, 8.52, 27.94], [3.86, 6.25, 44.52], [3.42, 3.91, 43.59], [4.59, 8.19, 42.99], [-2.7, 9.59, 42.47], [4.18, 5.8, 41.84], [2.62, 8.0, 41.35], [3.89, 3.24, 40.63], [4.85, 7.83, 40.01], [-3.15, 7.24, 39.68], [4.51, 5.34, 39.23], [2.1, 8.74, 38.94], [-2.51, 9.31, 38.3], [1.51, 6.61, 37.62], [-0.02, 8.76, 37.06], [4.06, 2.99, 36.5], [2.47, 8.22, 35.81], [-2.13, 8.78, 35.17], [3.86, 6.25, 34.89], [0.31, 8.3, 34.43], [3.52, 3.75, 34.12], [4.49, 8.35, 33.47], [-2.66, 9.54, 32.76], [4.21, 5.81, 32.29], [2.67, 7.95, 31.65], [3.78, 3.36, 31.12], [4.78, 7.83, 30.2], [4.58, 5.3, 29.7], [1.06, 4.27, 44.52], [0.61, 1.93, 43.59], [1.79, 6.21, 42.99], [-5.5, 7.61, 42.47], [1.38, 3.82, 41.84], [-0.18, 6.02, 41.35], [1.09, 1.26, 40.63], [2.05, 5.84, 40.01], [-5.95, 5.26, 39.68], [1.71, 3.36, 39.23], [-0.7, 6.76, 38.94], [-5.31, 7.33, 38.3], [-1.3, 4.63, 37.62], [-2.82, 6.78, 37.06], [1.26, 1.01, 36.5], [-0.33, 6.23, 35.81], [-4.94, 6.81, 35.17], [1.05, 4.27, 34.88], [-2.49, 6.32, 34.42], [0.72, 1.8, 34.11], [1.7, 6.35, 33.47], [-5.48, 7.54, 32.76], [1.38, 3.79, 32.27], [-0.13, 5.96, 31.67], [0.92, 1.38, 31.13], [2.2, 5.67, 30.57], [1.69, 3.32, 29.63], [-1.74, 2.29, 44.52], [6.22, 5.89, 43.59], [-1.01, 4.23, 42.99], [0.1, 11.57, 42.47], [-1.42, 1.84, 41.84], [-2.98, 4.04, 41.35], [6.69, 5.23, 40.63], [-0.75, 3.86, 40.01], [-0.35, 9.23, 39.68], [-1.1, 1.37, 39.23], [-3.5, 4.78, 38.94], [0.29, 11.3, 38.3], [4.31, 8.59, 37.62], [-5.62, 4.8, 37.06], [6.86, 4.97, 36.5], [-3.13, 4.25, 35.81], [0.67, 10.76, 35.18], [-1.74, 2.28, 34.87], [-5.3, 4.34, 34.43], [6.31, 5.75, 34.11], [-1.13, 4.36, 33.46], [0.13, 11.53, 32.8], [-1.44, 1.84, 32.26], [-2.97, 3.98, 31.61], [6.64, 5.39, 31.15], [-0.72, 3.86, 30.34], [-1.18, 1.44, 29.64]], "relaxed_positions_A": [[-4.2, 6.17, 6.68], [-4.21, 8.83, 6.75], [-2.1, 8.96, 8.6], [-2.1, 5.98, 8.53], [-4.2, 6.03, 10.9], [-4.2, 8.81, 10.93], [-2.1, 8.92, 12.92], [-2.1, 5.94, 12.92], [-4.2, 5.94, 15.02], [4.2, 2.97, 15.02], [-2.1, 8.92, 17.12], [-2.1, 5.94, 17.12], [-4.2, 5.94, 19.23], [4.2, 2.97, 19.23], [-2.1, 8.92, 21.33], [-2.1, 5.94, 21.33], [-4.17, 5.94, 23.37], [4.0, 2.93, 23.51], [-2.05, 9.0, 25.58], [-2.17, 6.25, 25.32], [-3.84, 5.98, 27.51], [-4.05, 8.66, 27.49], [0.0, 0.22, 6.68], [-0.0, 2.88, 6.75], [2.1, 3.02, 8.6], [-6.3, 5.98, 8.53], [-0.0, 0.08, 10.9], [0.0, 2.87, 10.93], [2.1, 2.97, 12.92], [-6.3, 5.94, 12.92], [0.0, 0.0, 15.02], [0.0, 2.97, 15.02], [2.1, 2.97, 17.12], [-6.3, 5.94, 17.12], [0.0, 0.0, 19.23], [0.0, 2.97, 19.23], [2.1, 2.97, 21.33], [-6.3, 5.94, 21.33], [-8.31, 6.0, 23.53], [-0.04, 2.98, 23.43], [2.23, 2.86, 25.65], [-6.07, 5.78, 25.53], [-7.63, 5.58, 27.95], [-1.24, 4.81, 28.15], [0.0, 6.17, 6.68], [-0.0, 8.83, 6.75], [2.1, 8.96, 8.6], [2.1, 5.98, 8.53], [-0.0, 6.03, 10.9], [0.0, 8.81, 10.93], [2.1, 8.92, 12.92], [2.1, 5.94, 12.92], [0.0, 5.94, 15.02], [0.0, 8.92, 15.02], [2.1, 8.92, 17.12], [2.1, 5.94, 17.12], [0.0, 5.94, 19.23], [0.0, 8.92, 19.23], [2.1, 8.92, 21.33], [2.1, 5.94, 21.33], [-0.0, 5.93, 23.43], [0.09, 8.92, 23.39], [2.11, 8.85, 25.48], [1.91, 5.83, 25.59], [0.83, 6.48, 28.05], [-0.08, 9.0, 27.6], [4.2, 6.17, 6.68], [4.2, 8.83, 6.75], [-2.1, 3.02, 8.6], [6.31, 5.98, 8.53], [4.2, 6.03, 10.9], [4.21, 8.81, 10.93], [-2.1, 2.97, 12.92], [6.3, 5.94, 12.92], [4.2, 5.94, 15.02], [-4.2, 2.97, 15.02], [-2.1, 2.97, 17.12], [6.3, 5.94, 17.12], [4.2, 5.94, 19.23], [-4.2, 2.97, 19.23], [-2.1, 2.97, 21.33], [6.3, 5.94, 21.33], [4.21, 5.96, 23.3], [4.29, 8.82, 23.53], [-1.98, 3.16, 25.71], [7.31, 6.45, 26.19], [4.62, 5.93, 26.78], [4.16, 8.46, 27.81], [3.86, 6.24, 44.51], [3.41, 3.89, 43.58], [4.59, 8.17, 42.98], [-2.7, 9.57, 42.45], [4.18, 5.78, 41.83], [2.62, 7.98, 41.34], [3.88, 3.23, 40.62], [4.85, 7.81, 40.0], [-3.15, 7.23, 39.67], [4.5, 5.32, 39.22], [2.1, 8.72, 38.93], [-2.51, 9.3, 38.29], [1.5, 6.59, 37.6], [-0.02, 8.75, 37.04], [4.06, 2.97, 36.49], [2.47, 8.2, 35.8], [-2.16, 8.78, 35.15], [3.86, 6.24, 34.84], [0.3, 8.29, 34.42], [3.52, 3.73, 34.08], [4.49, 8.34, 33.43], [-2.67, 9.53, 32.72], [4.22, 5.81, 32.24], [2.67, 7.93, 31.62], [3.8, 3.34, 31.05], [4.74, 7.84, 30.12], [4.55, 5.32, 29.64], [1.06, 4.25, 44.51], [0.61, 1.91, 43.58], [1.78, 6.19, 42.98], [-5.51, 7.59, 42.45], [1.37, 3.8, 41.83], [-0.18, 6.0, 41.34], [1.08, 1.24, 40.62], [2.05, 5.83, 40.0], [-5.95, 5.25, 39.67], [1.7, 3.34, 39.22], [-0.7, 6.74, 38.93], [-5.32, 7.32, 38.29], [-1.3, 4.61, 37.6], [-2.82, 6.76, 37.04], [1.26, 0.99, 36.49], [-0.33, 6.22, 35.8], [-4.95, 6.81, 35.15], [1.05, 4.25, 34.84], [-2.51, 6.31, 34.42], [0.73, 1.78, 34.08], [1.68, 6.35, 33.48], [-5.48, 7.52, 32.71], [1.37, 3.76, 32.23], [-0.12, 5.94, 31.66], [0.92, 1.32, 31.07], [2.18, 5.67, 30.51], [1.68, 3.28, 29.61], [-1.75, 2.27, 44.51], [6.22, 5.87, 43.58], [-1.02, 4.21, 42.98], [0.1, 11.55, 42.45], [-1.43, 1.82, 41.83], [-2.98, 4.02, 41.34], [6.69, 5.21, 40.62], [-0.76, 3.84, 40.0], [-0.35, 9.21, 39.67], [-1.1, 1.36, 39.22], [-3.51, 4.76, 38.93], [0.29, 11.28, 38.29], [4.31, 8.58, 37.6], [-5.63, 4.78, 37.04], [6.86, 4.96, 36.49], [-3.13, 4.24, 35.8], [0.66, 10.76, 35.17], [-1.74, 2.26, 34.84], [-5.31, 4.33, 34.42], [6.29, 5.72, 34.08], [-1.14, 4.35, 33.45], [0.12, 11.52, 32.78], [-1.45, 1.83, 32.21], [-2.96, 3.95, 31.56], [6.63, 5.38, 31.08], [-0.73, 3.9, 30.26], [-1.21, 1.47, 29.6]], "largest_force_eV_per_A": 0.053}, "notes_on_the_results": {"warnings": ["Spin–orbit coupling may close or invert PbS's gap, so its edges may be out by a few tenths of an eV.", "The Fermi level has reached r²SCAN's own conduction band, whose carriers hold it back, so the barriers are less sure. The edges are read just behind the relaxed atoms.", "The joined cell has rearranged, moving an atom of S in PbS by 2.3 Å, and another search could end elsewhere.", "The comparison with measurements had no search of the whole zone, and took every spin–orbit shift from r²SCAN, so it doesn't test how the edges of PbS are found here."], "why_null": "Values of electron_barrier_eV, hole_barrier_eV and interface_dipole_eV that aren't known to be sound are left out."}, "run_times": ["structure search with the learned potential PET-MAD and D3 (169 atoms): 437 s on 16 vCPUs (AMD EPYC).", "r²SCAN+rVV10 potentials and edges of a bulk crystal in our DFT code (2 atoms): 5 s on 16 vCPUs (AMD EPYC).", "HSE06 band edges of a bulk crystal in our DFT code (2 atoms): 8 s on 16 vCPUs (AMD EPYC).", "r²SCAN+rVV10 relaxation of a slab in our DFT code, 3 runs (81 to 169 atoms): 53 to 618 s each on 16 vCPUs (AMD EPYC).", "r²SCAN+rVV10 single point of a slab in our DFT code (169 atoms): 378 s on 60 vCPUs (AMD EPYC).", "r²SCAN+rVV10 single point of a slab in our DFT code, 2 runs (81 to 88 atoms): 121 to 130 s each on 16 vCPUs (AMD EPYC).", "HSE06 band edges of PbS, at listed points and over the zone, in our DFT code (2 atoms): 9 s on 16 vCPUs (AMD EPYC).", "HSE06 band edges of PbS over the zone, without and with spin–orbit coupling, each started from r²SCAN, in our DFT code (2 atoms): 54 s on 16 vCPUs (Intel Xeon)."]}